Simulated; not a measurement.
{"material": "amorphous As₂₉Ge₁₂S₃₈.₉Se₂₀.₁", "family": "chalcogenide glasses", "design": {"Ge": 12, "As": 29, "Sb": 0, "Si": 0, "Ga": 0, "chalcogens": {"S": 66, "Se": 34}}, "nominal_atomic_percent": {"As": 29, "Ge": 12, "S": 38.94, "Se": 20.06}, "method": "One small cell of this glass, which a learned potential quenched from the melt. r²SCAN-D3 in the DFT code relaxed the atoms without spin, in a cell whose volume the potential had set, and HSE06 was run on the result. A gap lies between a cell's highest filled and lowest empty levels at Γ. The gap without tail states leaves about four orbitals per hundred atoms out of each band. The formation energy is from the elements' crystals, with no correction. The quench is many orders of magnitude faster than any real melt's, and the glass has no hydrogen or pores, so a deposited film may be denser or lighter. This composition may crystallise or unmix when it is really melted. In tests r²SCAN-D3 lowered the potential's resting cells by 20 to 75 meV/atom, so the potential's structures are approximate.", "check_against_measurements": "None of these values has been checked against measurements.", "atoms_in_the_cell": {"As": 24, "Ge": 10, "S": 32, "Se": 16}, "shows_crystalline_order": false, "formation_energy_ev_per_atom": -0.145, "r2scan_gap_ev": 1.714, "r2scan_gap_without_tail_states_ev": 2.19, "hse06_gap_ev": 2.281, "hse06_gap_without_tail_states_ev": 2.772, "relaxation": {"converged": true, "steps": 15, "energy_change_ev": -1.256, "largest_force_left_ev_per_angstrom": 0.031}, "structure_from_the_learned_potential": {"cubic_cell_side_angstrom": 13.381, "positions_angstrom": {"As": [[8.165, 1.054, 12.556], [6.379, 13.322, 0.52], [9.326, 3.497, 5.198], [7.672, 10.625, 6.578], [4.487, 11.679, 3.916], [4.597, 5.333, 6.827], [2.188, 7.519, 3.93], [0.021, 12.424, 8.949], [4.11, 0.766, 13.034], [6.479, 10.037, 12.836], [10.759, 4.852, 2.276], [1.311, 4.626, 12.563], [1.579, 6.725, 6.295], [9.64, 1.572, 1.2], [7.406, 4.275, 8.164], [9.877, 0.361, 6.642], [4.195, 2.671, 4.857], [5.794, 13.224, 5.51], [13.343, 4.669, 4.481], [2.358, 11.366, 8.693], [9.877, 6.019, 10.478], [10.869, 9.083, 1.896], [1.847, 4.454, 10.009], [13.235, 7.139, 10.842]], "Ge": [[10.415, 2.98, 8.728], [12.218, 8.263, 5.353], [3.974, 10.606, 11.108], [10.397, 11.849, 0.313], [13.21, 1.867, 11.023], [4.225, 2.189, 1.629], [10.852, 10.499, 7.528], [5.079, 4.182, 12.463], [6.726, 6.594, 11.848], [5.228, 8.865, 4.968]], "S": [[7.973, 7.208, 10.108], [12.689, 5.685, 12.511], [10.347, 8.611, 6.471], [3.986, 0.916, 6.272], [6.231, 10.28, 3.532], [4.57, 2.268, 11.404], [7.207, 3.864, 5.951], [5.98, 11.931, 7.327], [3.338, 7.038, 7.679], [11.653, 6.157, 4.859], [1.178, 2.403, 9.34], [5.162, 3.998, 8.591], [11.148, 7.859, 10.317], [0.047, 5.535, 9.236], [12.048, 3.25, 3.25], [4.208, 4.356, 1.137], [2.233, 9.615, 10.146], [0.512, 8.638, 6.777], [8.739, 4.378, 3.203], [9.107, 1.274, 4.706], [6.882, 7.946, 0.253], [3.583, 12.6, 10.164], [8.255, 2.284, 8.801], [3.49, 10.244, 5.364], [11.087, 2.588, 10.82], [11.492, 0.356, 0.764], [4.244, 10.342, 13.309], [2.86, 4.027, 6.092], [12.36, 10.442, 9.169], [4.57, 6.131, 11.45], [2.74, 1.919, 3.269], [0.693, 2.518, 12.99]], "Se": [[11.707, 1.877, 7.114], [6.046, 9.727, 10.458], [1.182, 5.74, 2.686], [10.425, 3.624, 0.245], [9.289, 10.923, 2.183], [10.252, 5.293, 8.171], [9.079, 12.341, 11.784], [8.838, 10.891, 8.673], [11.915, 10.08, 13.339], [6.38, 1.503, 2.338], [13.261, 12.887, 11.281], [7.425, 4.417, 12.537], [4.519, 6.873, 3.882], [6.61, 8.442, 6.836], [11.351, 12.049, 5.799], [12.647, 9.629, 3.449]]}}, "structure_relaxed_by_dft": {"cubic_cell_side_angstrom": 13.381, "positions_angstrom": {"As": [[8.067, 0.728, 12.592], [6.218, 13.305, 0.709], [9.36, 3.321, 5.076], [7.721, 10.797, 6.31], [4.123, 11.681, 3.75], [4.828, 5.325, 6.465], [2.268, 7.681, 3.644], [13.325, 12.53, 9.077], [4.082, 0.782, 12.961], [6.22, 10.177, 12.769], [10.689, 4.796, 2.22], [1.21, 4.713, 12.606], [1.784, 6.797, 6.002], [9.464, 1.5, 1.229], [7.596, 4.289, 7.853], [9.803, 0.408, 6.57], [4.197, 2.597, 4.75], [5.664, 13.068, 5.234], [0.014, 4.678, 4.549], [2.218, 11.59, 8.39], [9.843, 6.01, 10.841], [11.068, 8.874, 2.074], [1.853, 4.55, 10.141], [13.105, 7.422, 11.284]], "Ge": [[10.359, 2.897, 9.151], [12.255, 8.13, 5.561], [3.873, 10.633, 10.768], [10.435, 11.651, 0.579], [13.182, 1.756, 11.162], [4.053, 2.193, 1.605], [10.842, 10.603, 7.591], [5.056, 4.314, 12.658], [6.712, 6.661, 11.899], [5.294, 8.914, 4.568]], "S": [[7.93, 7.018, 10.061], [12.511, 5.594, 12.443], [10.461, 8.576, 6.762], [4.112, 0.967, 6.282], [5.933, 10.471, 3.06], [4.563, 2.439, 11.516], [7.279, 3.046, 5.963], [5.837, 11.761, 7.044], [3.639, 7.14, 7.195], [11.651, 6.018, 5.187], [0.708, 2.721, 9.384], [5.418, 4.343, 8.458], [10.977, 7.954, 10.679], [0.737, 6.348, 9.48], [12.083, 3.347, 3.277], [3.911, 4.36, 1.175], [2.274, 9.657, 9.592], [0.647, 8.554, 6.836], [8.67, 4.304, 3.172], [9.524, 1.122, 4.444], [6.963, 8.171, 0.136], [3.605, 12.65, 9.841], [8.15, 2.617, 9.299], [3.504, 10.089, 5.244], [10.938, 1.79, 10.993], [11.321, 0.235, 1.08], [3.886, 10.336, 12.968], [2.984, 4.046, 5.99], [12.364, 10.496, 9.215], [4.549, 6.188, 11.534], [2.606, 1.86, 3.272], [0.687, 2.605, 13.043]], "Se": [[11.48, 2.009, 7.271], [6.032, 9.771, 10.386], [1.022, 5.838, 2.681], [10.466, 3.447, 0.247], [9.343, 10.553, 2.369], [10.846, 5.164, 8.844], [9.095, 12.021, 12.039], [8.714, 10.924, 8.513], [12.183, 10.092, 0.297], [6.27, 1.721, 2.348], [0.29, 12.828, 11.42], [7.37, 4.627, 12.937], [4.595, 6.901, 3.551], [6.964, 8.464, 6.164], [11.366, 12.103, 5.843], [12.754, 9.489, 3.699]]}}, "run_times": ["a learned potential's quench at 0.5 K/ps in LAMMPS, 4 melts to a run, 4 runs (399 to 401 atoms): 5,094 to 5,862 s each on 4 vCPUs (AMD EPYC).", "a learned potential's quench of 6 small cells in LAMMPS (82 atoms): 214 s on 4 vCPUs (AMD EPYC).", "r²SCAN-D3 relaxation, 6 runs (77 to 83 atoms): 90 to 274 s each on 16 vCPUs (AMD EPYC, Intel Xeon).", "r²SCAN-D3 single point, 6 runs (77 to 83 atoms): 8 to 18 s each on 16 vCPUs (AMD EPYC, Intel Xeon).", "HSE06 single point, 6 runs (77 to 83 atoms): 21 to 28 s each on 16 vCPUs (AMD EPYC)."]}